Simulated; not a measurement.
{"formula": "Ba4SrTe5", "space_group": "R-3m", "property": "phonon spectrum", "method": {"name": "harmonic phonons by finite displacements in r²SCAN+rVV10", "program": "The DFT code for the forces and phonopy 4.13 for the interpolation, with our own scripts for the force constants and sums", "known_error": "In our tests of r²SCAN on insulators without moments, the highest optical frequency at Γ, without any longitudinal shift, was typically 1.3% from the measured one (91 crystals) and the entropy at 298 K 1.2% (62), with nine in ten within about 6 and 4%, but one soft polar mode was 30% too low."}, "notes": ["The force constants are from frozen waves at 4 distinct wavevectors, on a superlattice that is at least 9 Å across.", "The LO–TO splitting is from Born charges and ε∞ found by perturbation theory with r²SCAN.", "The optical frequencies at Γ are without the shift of the longitudinal modes.", "On a superlattice under 10 Å across the displacements may be off by 5% or more, since it has few of the long waves on which they rest.", "The sums over the modes are given whether or not the crystal survives to each temperature, and leave out anharmonicity and thermal expansion.", "An instability between the calculated wavevectors could be missed, as could a weak one to a uniform strain.", "The Debye temperature is that of a Debye spectrum with the same mean frequency, and can lie far from the usual one, which rests on the sound waves.", "The dispersion's lines are in the reciprocal axes of the conventional cell, and run from Γ up to the wave that doubles the primitive cell. A point with * is interpolated, which is least sure for the lowest branches, and can make a real mode imaginary. At ζ = 0 the longitudinal modes have their shift for that direction. On a superlattice under 10 Å across, a low mode with * can be off by half or more, as one was in our test of HfVGe.", "Wavevectors q are in the reciprocal axes of the conventional cell.", "The values leave out spin–orbit coupling.", "The remaining notes are on the crystal's structure and ground state.", "The gap in r²SCAN+rVV10 is typically 20 to 30% too narrow, by our tests.", "With spin–orbit coupling a gap in r²SCAN+rVV10 is usually too narrow, so it needn't be nearer the real one than the gap without."], "caution": "The crystal's structure or ground state is in some doubt; see the notes after the results.", "structure": {"cell": {"a": 4.91, "c": 60.21}, "sites": [["Ba", "6c", 0, 0, 0.2007], ["Ba", "6c", 0, 0, 0.398], ["Sr", "3a", 0, 0, 0], ["Te", "3b", 0, 0, 0.5], ["Te", "6c", 0, 0, 0.0987], ["Te", "6c", 0, 0, 0.3026]], "relaxed_in": "r²SCAN+rVV10", "starting_structure": "a guess, made by putting other elements into another crystal's structure, and relaxing or resizing it with learned potentials"}, "values": {"has_imaginary_modes": false, "highest_frequency_cm-1": 151, "optical_frequencies_at_gamma_cm-1": [37, 37, 38, 38, 50, 52, 66, 66, 69, 69, 88, 88, 89, 89, 92, 93, 97, 97, 98, 98, 102, 108, 108, 125, 130, 139, 147], "highest_longitudinal_frequency_at_gamma_cm-1": 151, "frequencies_at_zone_boundary_cm-1": {"q = (0, 0, 3/2)": [19, 19, 20, 20, 25, 27, 53, 53, 55, 55, 73, 75, 76, 76, 83, 83, 94, 94, 95, 95, 99, 99, 102, 108, 108, 121, 133, 137, 142, 150], "q = (0, 1/2, 1)": [43, 43, 51, 55, 60, 63, 68, 68, 72, 73, 74, 75, 82, 82, 85, 88, 89, 99, 101, 101, 102, 104, 104, 107, 109, 109, 111, 112, 116, 128], "q = (1/2, 0, 1/2)": [44, 48, 48, 50, 60, 63, 69, 70, 70, 73, 77, 78, 80, 83, 83, 84, 94, 96, 101, 102, 102, 102, 105, 107, 108, 109, 112, 113, 115, 128]}, "dispersion_cm-1": {"(ζ, 0, 0)": {"ζ = 0": [0, 0, 0, 37, 37, 38, 38, 50, 52, 66, 66, 69, 69, 88, 88, 89, 90, 92, 93, 97, 97, 98, 102, 103, 108, 125, 130, 139, 147, 147], "ζ = 3/4*": [37, 37, 43, 45, 46, 52, 52, 60, 68, 69, 70, 74, 79, 81, 91, 92, 93, 95, 96, 100, 101, 102, 105, 109, 110, 111, 112, 121, 129, 139], "ζ = 3/2": [43, 43, 51, 55, 60, 63, 68, 68, 72, 73, 74, 75, 82, 82, 85, 88, 89, 99, 101, 101, 102, 104, 104, 107, 109, 109, 111, 112, 116, 128]}, "(ζ, ζ, 0)": {"ζ = 0": [0, 0, 0, 37, 37, 38, 38, 50, 52, 66, 66, 69, 69, 88, 88, 89, 90, 92, 93, 97, 97, 98, 102, 103, 108, 125, 130, 139, 147, 147], "ζ = 1/3*": [59, 59, 59, 59, 62, 62, 62, 64, 64, 69, 85, 85, 85, 87, 87, 90, 91, 91, 92, 94, 103, 104, 105, 105, 107, 109, 110, 115, 116, 116], "ζ = 1/2": [43, 43, 51, 55, 60, 63, 68, 68, 72, 73, 74, 75, 82, 82, 85, 88, 89, 99, 101, 101, 102, 104, 104, 107, 109, 109, 111, 112, 116, 128]}, "(0, 0, ζ)": {"ζ = 0": [0, 0, 0, 37, 37, 38, 38, 50, 52, 66, 66, 69, 69, 88, 88, 89, 89, 92, 94, 97, 97, 98, 98, 108, 108, 125, 129, 139, 142, 151], "ζ = 3/4*": [10, 10, 13, 29, 29, 39, 46, 46, 61, 61, 63, 73, 73, 84, 85, 85, 92, 92, 96, 96, 99, 99, 100, 108, 108, 122, 131, 138, 142, 150], "ζ = 3/2": [19, 19, 20, 20, 25, 27, 53, 53, 55, 55, 73, 75, 76, 76, 83, 83, 94, 94, 95, 95, 99, 99, 102, 108, 108, 121, 133, 137, 142, 150]}}, "density_of_states": {"bin_width_cm-1": 10, "percent_of_modes": [0, 0, 1, 2, 7, 10, 12, 9, 11, 14, 19, 9, 3, 2, 1]}, "mean_frequency_cm-1": 85, "mean_frequency_by_element_cm-1": {"Ba": 83, "Sr": 100, "Te": 84}, "debye_temperature_of_the_mean_frequency_K": 163, "widest_gap_cm-1": 0, "zero_point_energy_meV_per_atom": 15.8, "vibrational_free_energy_meV_per_atom": {"50 K": 14, "100 K": 5, "200 K": -27, "298 K": -72, "600 K": -255, "1000 K": -557}, "vibrational_entropy_J_per_K_mol_atoms": {"50 K": 9.6, "100 K": 22.9, "200 K": 39.0, "298 K": 48.7, "600 K": 66.0, "1000 K": 78.8}, "isochoric_heat_capacity_J_per_K_mol_atoms": {"50 K": 15.5, "100 K": 21.9, "200 K": 24.1, "298 K": 24.6, "600 K": 24.8, "1000 K": 24.9}, "isochoric_specific_heat_at_298_K_J_per_g_K": 0.193, "mean_on_site_force_constant_N_per_m": {"Ba": 61, "Sr": 55, "Te": 57}, "rms_displacement_along_one_axis_at_298_K_Å": {"Ba": 0.11, "Sr": 0.112, "Te": 0.11}, "rms_displacement_along_one_axis_at_0_K_Å": {"Ba": 0.041, "Sr": 0.046, "Te": 0.042}, "rms_displacement_by_axis_at_298_K_Å": {"Ba": {"c": 0.112, "perpendicular to c": 0.109}, "Sr": {"c": 0.112, "perpendicular to c": 0.113}, "Te": {"c": 0.111, "perpendicular to c": 0.11}}}, "ground_state": {"method": "r²SCAN+rVV10", "program": "dft", "energy_above_hull_meV_per_atom": 5, "magnetic_order": "none"}, "notes_on_the_results": {"notes": ["The zone's boundary is listed only where a wave doubles the cell. The softest mode there has 53% of its kinetic energy on Ba and 47% on Te, and moves the atoms mostly perpendicular to c.", "The spectrum has no gap wider than 6 cm⁻¹.", "The remaining notes are on the crystal's structure and ground state.", "Learned potentials relaxed some other structures of this formula and put them higher, and DFT didn't calculate them, so one may still be lower."]}, "run_times": {"this_property": ["r²SCAN+rVV10 single point (10 atoms, 128 k-points): 18 s on 4 vCPUs (AMD EPYC).", "r²SCAN+rVV10 single point, 39 runs: from 15 s (10 atoms, 128 k-points) to 59 s (20 atoms, 64 k-points) on 16 vCPUs, summing to 23 min.", "r²SCAN DFPT permittivity and Born charges with their ground state (10 atoms, 49 k-points, further k-points of its own for the field's response): 35 s on 16 vCPUs (AMD EPYC).", "phonopy, phonon spectrum and thermal properties from given force constants (10 atoms): 2 s on 4 vCPUs (AMD EPYC).", "phonopy, phonon density of states from given force constants (10 atoms): 2 s on 4 vCPUs (AMD EPYC).", "phonopy, phonon dispersion from given force constants (10 atoms): 2 s on 4 vCPUs (AMD EPYC).", "Together these used 6.2 vCPU-hours."]}}